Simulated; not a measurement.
{"formula": "Au8Zn2Al", "space_group": "C2/m", "property": "Bader charges", "method": {"name": "r²SCAN, with Bader's analysis of the density", "program": "our DFT code", "known_error": "In our tests on over 100 crystals, our DFT code's and VASP's mean charges of an element differed by 0.01 e in the median, and by about 0.3 e at most, in perchlorates, where our DFT code's match a calculation with all the electrons."}, "notes": ["Sites are numbered by element in the order of the structure's list, and are given only where an element's atoms differ by 0.05 e or more.", "A Bader charge is not an oxidation state: in a salt it's usually smaller, and in an alloy it also counts how the atoms share the space.", "Our own script averages the atoms' charges, and gives any maximum of the density on a bond between two like atoms of a non-metal or metalloid to those atoms.", "Electrons between the atoms, as in an electride, count as an atom's unless the density has a maximum there.", "The values leave out spin–orbit coupling."], "caution": "The crystal's structure or ground state is in some doubt; see the notes after the results.", "values": {"mean_charges_e": {"Au": -0.42, "Zn": 0.68, "Al": 2.01}, "charges_of_unlike_sites_e": {"Au1": -0.51, "Au2": -0.51, "Au3": -0.23, "Au4": -0.44}, "mean_basin_volumes_Å3": {"Au": 19.7, "Zn": 11.2, "Al": 6.1}}, "structure": {"cell": {"a": 14.642, "b": 4.29, "c": 6.476, "beta": 113.72}, "sites": [["Au", "4i", 0.1173, 0, 0.4281], ["Au", "4i", 0.1566, 0, 0.904], ["Au", "4i", 0.3213, 0, 0.7759], ["Au", "4i", 0.4831, 0, 0.2487], ["Zn", "4i", 0.3091, 0, 0.3236], ["Al", "2a", 0, 0, 0]], "relaxed_in": "r²SCAN", "starting_structure": "a guess, made by putting other elements into a known structure and scaling its cell"}, "ground_state": {"method": "r²SCAN", "program": "our DFT code", "energy_above_hull_meV_per_atom": 15, "magnetic_order": "none"}, "notes_on_the_results": {"notes": ["The remaining notes are on the crystal's structure and ground state.", "The crystal's relaxation moved far from the starting structure."]}, "run_times": {"this_property": ["Our DFT code, r²SCAN single point with Bader charges (11 atoms, 480 k-points): 14 s on 16 vCPUs (AMD EPYC)."]}}